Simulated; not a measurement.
{"formula": "BaRhOF4", "space_group": "Pbcm", "property": "orbital make-up of the electronic states", "method": {"name": "r²SCAN, with Löwdin's projections of the states", "program": "our DFT code", "known_error": "In our tests on 61 crystals, our DFT code and VASP agreed within 0.05 eV on a centre and 1 point on a share nine times in ten, but another choice of orbitals often changes a share by 10 to 60% of itself, and typically moves a centre by 0.1 eV, or by 0.3 for an early metal's d and 0.7 for a metal's p."}, "notes": ["Our DFT code projects the states on free atoms' orbitals, made orthogonal by Löwdin's method, and our own script averages over energy, so counts and shares are approximate.", "A shell's centre is the mean energy of the middle 80% of its filled states, over all its element's atoms, and its marks are the means around their 10% and 90% points. Its count includes its share of the bonds, so a formally empty shell has one too.", "What a shell has below the lowest energy that is counted, as in the 2s bands of N, O and F, is left out, so its count can be short.", "Energies are from the Fermi level, and states are counted down to −12 eV, or −17 for Ba 5p. A shell may have gaps between its marks, so its centre is a mean and needn't be a level. Weight in a distant band can pull a mark far out, and the centre too.", "Densities of states are of both spins, and are converged to about 5%, except beside narrow peaks and in dips. Those at the Fermi level are averaged over about 0.1 eV, so beside a steep edge they take in its tail.", "The rest of the states lies in shells that aren't named, such as most elements' outer s, or in no orbital, as between the atoms. Most metals' empty p shells aren't projected on, so their neighbours' counts and shares take in part of that weight.", "The empty d shell of Ba is projected on for the shares, and not for the counts.", "The d shell of Ba is wide enough to take in part of the neighbours' states, so its weight at the Fermi level can be too high.", "These states are calculated without spin–orbit coupling, which would split Ba 5p.", "The remaining notes are on the crystal's structure and ground state.", "Without a U, r²SCAN can turn an insulating oxide or halide with moments into a metal.", "r²SCAN can give a metal moments that are too large, or that the real one lacks, and can choose the wrong order."], "caution": "The crystal's structure or ground state is in some doubt; see the notes after the results.", "structure": {"cell": {"a": 5.227, "b": 13.775, "c": 5.483}, "sites": [["Ba", "4d", 0.236, 0.0928, 0.25], ["Rh", "4d", 0.1946, 0.8242, 0.25], ["O", "4c", 0.9574, 0.25, 0], ["F", "4d", 0.1095, 0.4112, 0.25], ["F", "4d", 0.4852, 0.2548, 0.25], ["F", "8e", 0.3248, 0.5806, 0.5059]], "relaxed_in": "r²SCAN", "starting_structure": "a guess, made by putting other elements into another crystal's structure, and relaxing or resizing it with learned potentials"}, "values": {"filled_shells": {"Ba 5p": {"electrons_per_atom": 5.9, "centre_eV": -10.85, "lower_mark_eV": -11.0, "upper_mark_eV": -9.7}, "Rh 4d": {"electrons_per_atom": 6.8, "centre_eV": -3.24, "lower_mark_eV": -6.5, "upper_mark_eV": -0.3}, "O 2p": {"electrons_per_atom": 4.8, "centre_eV": -3.99, "lower_mark_eV": -6.7, "upper_mark_eV": -1.0}, "F 2p": {"electrons_per_atom": 5.7, "centre_eV": -3.91, "lower_mark_eV": -5.8, "upper_mark_eV": -2.4}}, "states_at_the_fermi_level_per_eV_per_atom": 0.11, "mean_states_per_eV_per_atom_in_ranges_from_the_fermi_level": {"−1.5 to 0 eV": 0.46, "−0.3 to 0 eV": 0.45, "0 to 0.3 eV": 0.092, "0 to 1.5 eV": 0.096}, "shares_at_the_fermi_level_percent": {"Rh 4d": 58, "O 2p": 21, "F 2p": 18, "Ba 5d": 1, "the rest": 2}, "states_at_the_fermi_level_per_eV_per_atom_of_its_element": {"Ba 5d": 0.009, "Rh 4d": 0.46, "O 2p": 0.16, "F 2p": 0.035}}, "ground_state": {"method": "r²SCAN", "program": "our DFT code", "energy_above_hull_meV_per_atom": 0, "magnetic_order": "ferromagnetic", "kind_of_order_is_decided_in_this_method": false}, "notes_on_the_results": {"notes": ["Within 1.5 eV of the Fermi level the density of states, per eV and atom and averaged over about 0.1 eV, is highest (0.95) at −0.65 eV. It stays above half of that from −0.83 to −0.53 eV. Within 1.5 eV of the Fermi level it is lowest (0.000) at the upper end of that range.", "The remaining notes are on the crystal's structure and ground state.", "The magnetic order is undecided, since the lowest states are too close to rank with confidence.", "The ground state's Fermi level lies about 1.1 eV below a gap of about 1.1 eV, with 4 holes between them for every 28 atoms.", "The ground state leaves out spin–orbit coupling, which is strong on Rh, and can change or remove the moments, and with them the order and any gap."]}, "run_times": {"this_property": ["Our DFT code, r²SCAN single point with density of states, 2 runs (28 atoms, 147 k-points, 780-point k-mesh for the density of states, spin-polarised): 2.4 to 4.0 min each on 16 vCPUs (AMD EPYC).", "Of these, the runs added for the analysis of the shells (methods run: r²SCAN) used 38 vCPU-minutes.", "Of these, the runs added for the analysis of the Fermi level (methods run: r²SCAN) used 65 vCPU-minutes.", "A calculation may also rest on runs that weren't added for it."]}}